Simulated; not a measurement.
{"formula": "La2Ta2O7F2", "space_group": "C2/m", "property": "elastic stiffness", "method": {"name": "r²SCAN, from the stresses under strains of about 1% with the atoms relaxed, at 0 K", "program": "dft", "known_error": "In our tests of r²SCAN on semiconductors and insulators without moments, the bulk modulus was typically 6% from the measured one (167 crystals), and the shear modulus 4%, mostly too high (57)."}, "notes": ["The constants are the independent ones, in Voigt's notation, with x along a and y in the plane of a and b.", "The first three moduli are a polycrystal's, as Hill's means of Reuss's and Voigt's bounds, and they give the sound speeds and the Debye temperature. The hydrostatic bulk modulus is a single crystal's, in the limit of zero pressure. The minimum conductivity is Cahill's estimate of what vibrations alone would carry in the same solid fully disordered, at high temperature, and isn't the crystal's.", "An elastically stable crystal can still have unstable vibrations.", "The values leave out spin–orbit coupling.", "The remaining notes are on the crystal's structure and ground state.", "In a wide-gap oxide of Ti, V, Nb, Ta, Mo or W, the gap in r²SCAN is typically 0 to 15% below the measured edge of absorption, by our tests."], "values": {"bulk_modulus_GPa": 132, "shear_modulus_GPa": 53.9, "young_modulus_GPa": 142, "poisson_ratio": 0.32, "elastically_stable": true, "elastic_constants_GPa": {"C11": 178, "C12": 65.4, "C13": 111, "C22": 352, "C23": 85.9, "C33": 244, "C44": 53.9, "C55": 27.7, "C66": 56.7, "C15": -21.1, "C25": -9.6, "C35": -30.2, "C46": 1.2}, "density_g_per_cm3": 7.06, "hydrostatic_bulk_modulus_GPa": 120, "bulk_modulus_bounds_GPa": [120, 144], "shear_modulus_bounds_GPa": [46.1, 61.8], "universal_anisotropy_index": 1.9, "bulk_over_shear_modulus": 2.45, "young_moduli_along_x_y_z_GPa": [123, 316, 158], "linear_compressibilities_along_x_y_z_per_TPa": [4.31, 1.64, 2.35], "longitudinal_sound_speed_km_per_s": 5.38, "transverse_sound_speed_km_per_s": 2.76, "mean_sound_speed_km_per_s": 3.1, "debye_temperature_K": 380, "minimum_lattice_thermal_conductivity_W_per_m_K": 1.0}, "structure": {"cell": {"a": 15.532, "b": 3.915, "c": 6.719, "beta": 114.54}, "sites": [["La", "4i", 0.2991, 0, 0.3013], ["Ta", "4i", 0.0377, 0, 0.3073], ["O", "2a", 0, 0, 0], ["O", "4i", 0.0823, 0, 0.6634], ["O", "4i", 0.1757, 0, 0.4279], ["O", "4i", 0.4531, 0, 0.6588], ["F", "4i", 0.2884, 0, 0.9193]], "relaxed_in": "r²SCAN", "starting_structure": "a guess, made by putting other elements into another crystal's structure, and relaxing or resizing it with learned potentials"}, "ground_state": {"method": "r²SCAN", "program": "dft", "energy_above_hull_meV_per_atom": 0, "magnetic_order": "none"}, "run_times": {"this_property": ["r²SCAN relaxation in a fixed cell for the elastic constants, 9 runs (13 atoms, 120 k-points): from 8 s (2 steps) to 23 s (7 steps) on 16 vCPUs (AMD EPYC), summing to 2.3 min."]}}